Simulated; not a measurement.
{"series": "Adsorption of OHx on bare bixbyite Y₂O₃(111)", "what_changes": "the number of H", "about": "These values are gathered from the members' own records, and the series may have further members that aren't given here. A pair of members is compared in the methods that have both. The methods disagree on it if two put it in opposite orders, each by more than any stated margin, and it's otherwise too close to tell if one is within that margin. Signs are counted likewise. A percentage is null where the mean size is within the margin. Agreement between methods doesn't show that they're right.", "quantities": [{"quantity": "adsorption energy, in eV", "methods_and_checks": ["Plane-wave PAW DFT, with one adsorbate in a periodic slab's cell. A learned potential proposed the poses, r²SCAN+rVV10 relaxed the best, and the other functionals took its lowest structure, which they relaxed again on metals and left as it was elsewhere, so another form may be lower in them. Each value is for the lowest structure found in which the adsorbate stays whole, counted from the clean slab and the free adsorbate, and is negative for binding. A member that reacted in every start, or in effect in its lowest structure, is missing. Reactions weren't searched for and no barrier was calculated, so a member with no remark on a lower product may be only metastable too. Members can also differ in their cell, as each one's coverage shows, and unlike surfaces in their slab's thickness and in how fully they're ended."], "members": [{"member": "O", "note": "0.5 per nm²; O bonded to the surface's Y at 2.33 Å; its class is unchecked against measurements", "r²SCAN+rVV10": -2.98, "rev-vdW-DF2": -3.25, "RPBE-D3": -2.77, "HSE06-D3": -2.8, "ωB97M-V": -2.83}, {"member": "OH", "note": "0.5 per nm²; O bonded to the surface's Y at 2.42 Å; its class is unchecked against measurements", "r²SCAN+rVV10": -2.5, "rev-vdW-DF2": -2.6, "RPBE-D3": -2.31, "HSE06-D3": -2.22, "ωB97M-V": -2.39}, {"member": "H2O", "note": "0.5 per nm²; O bonded to the surface's Y at 2.46 Å, hydrogen-bonded; the search also met a lower product of a reaction, at -2.46 eV in r²SCAN+rVV10", "r²SCAN+rVV10": -1.03, "rev-vdW-DF2": -0.93, "RPBE-D3": -0.81, "HSE06-D3": -0.99, "ωB97M-V": -0.99}], "agreement": {"margin": 0.05, "all methods": {"on_each_member's_sign": {"agree": 3, "disagree": 0}, "on_each_pair's_order": {"agree": 3, "disagree": 0}}, "rev-vdW-DF2 against r²SCAN+rVV10": {"on_each_member's_sign": {"agree": 3, "disagree": 0}, "on_each_pair's_order": {"agree": 3, "disagree": 0}, "mean_difference": -0.09, "mean_absolute_difference_as_percent_of_the_mean_size": 7.2, "mean_absolute_difference_in_changes_between_members_as_percent_of_their_mean_size": 19.0}, "RPBE-D3 against r²SCAN+rVV10": {"on_each_member's_sign": {"agree": 3, "disagree": 0}, "on_each_pair's_order": {"agree": 3, "disagree": 0}, "mean_difference": 0.207, "mean_absolute_difference_as_percent_of_the_mean_size": 9.5, "mean_absolute_difference_in_changes_between_members_as_percent_of_their_mean_size": 1.5}, "HSE06-D3 against r²SCAN+rVV10": {"on_each_member's_sign": {"agree": 3, "disagree": 0}, "on_each_pair's_order": {"agree": 3, "disagree": 0}, "mean_difference": 0.167, "mean_absolute_difference_as_percent_of_the_mean_size": 7.7, "mean_absolute_difference_in_changes_between_members_as_percent_of_their_mean_size": 12.3}, "ωB97M-V against r²SCAN+rVV10": {"on_each_member's_sign": {"agree": 3, "disagree": 0}, "on_each_pair's_order": {"agree": 3, "disagree": 0}, "mean_difference": 0.1, "mean_absolute_difference_as_percent_of_the_mean_size": 4.6, "mean_absolute_difference_in_changes_between_members_as_percent_of_their_mean_size": 5.6}}}]}